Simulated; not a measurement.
{"reaction": "PtClF5 + HCl → PtCl2F4 + HF", "what": "Protolysis in the gas: the Cl of HCl takes the place of F on Pt, and that leaves with its H.", "about": "One reaction of two uncharged molecules in the gas. The first is a precursor for atomic layer or chemical vapour deposition, a fragment of one or the product of its earlier exchanges, and the other a co-reactant, etchant, by-product or radical that it may meet. Such reactions run where doses overlap, and are only analogues of those on a surface. The reaction was listed by rule, so the same pair may react faster in another way, and its molecules may never have been made. Each is taken as a monomer, though some, such as BH3 and many of Al's, dimerise. Formulas show which atoms are joined, and no multiple bonds.", "method": {"program": "PySCF 2.15.1, in Gaussian basis sets with density fitting. Elements beyond Kr have scalar-relativistic core potentials, and lighter ones no relativity.", "search": "The learned potential OrbMol-v2 searched each molecule's shapes, conformers and spins. It sought the path from random guesses with the bonds half made, and by drawing the free molecules together, and followed each saddle down on both sides. Isomers of one complex are taken to interconvert freely.", "structures": "The lowest few forms of each molecule and the lowest path's saddles were relaxed in ωB97X-D3(BJ), in def2-TZVP with def2-SVP on C and H. So were that path's intermediates, and the reactants' complex and the deepest one where the potential binds them by over 34 kJ/mol, in one whole spin. That functional also gave the harmonic vibrations (by finite differences), the dipoles, the Mayer bond orders and the Hirshfeld charges, whose free atoms are spherical, spin-restricted Hartree–Fock ones.", "energies": "Single points on those structures in def2-TZVPD, with no counterpoise correction. ωB97M-V is the main method, and each molecule has the spin that is lowest in it. Open shells are unrestricted, and so is a singlet saddle, pair's complex or molecule with a partly filled d shell, where ωB97X-D3(BJ) finds that lower. Those states were tested for stability only in that functional, from which the others start. The d⁰ molecules of Cr, Ru and Os were tested too, unless a doubt says otherwise, but are taken as open shells only where all four functionals prefer that by 8 kJ/mol or more, since exact exchange favours it. Other singlet molecules are restricted and untested. r²SCAN has no exact exchange, and usually puts barriers too low. Spin–orbit coupling is left out, but for the levels of free O, OH and halogen atoms, which are from separate first-order PBE0 runs in our DFT code.", "CCSD(T)": "On restricted Hartree–Fock orbitals with a frozen core, in def2-TZVPP, plus MP2's change on going to def2-QZVPP. It isn't extrapolated to a complete basis. Transition metals' outer s and p shells, and the d shells of Ga to Br and In to I, are correlated in these valence bases with no counterpoise correction, which overbinds their saddles and complexes (by up to 26 kJ/mol, or 39%, in a few tests in MP2).", "thermal_terms": "Ideal gases at 1 bar, of rigid rotors with unscaled harmonic vibrations, each in one conformer. The entropy of modes under about 100 cm⁻¹ is damped by Grimme's formula. All the methods share these terms.", "rates": "Transition-state theory from the free reactants over each saddle, with Eckart's tunnelling. That is in series with their meeting, as hard spheres 5 Å across, and with the products' parting, by detailed balance with such a meeting (or for a single product, with its falling apart at kT/h). They're forward rates, in the limit of high pressure, with any complex in a steady state. An error of 10 kJ/mol changes one eightfold at 300 °C. The shared entropies' error can be tenfold too, and isn't in the spread."}, "known_errors": ["Against measurements on small molecules, ωB97M-V missed three of our five marks. Its reaction enthalpies are off by 7 kJ/mol on average (8%) in 27 cases with no transition metal, which passed, and by 20 (24%) in 14 with one, which missed. Its 16 rates of abstraction are off threefold on average, which passed. Its 12 other rates are off twentyfold, and their changes between like cases by 106%, which missed. The worst are its only two of transition metals: Ti(NMe2)4 with NH3 is ten million times too slow, for no known reason, and Fe(CO)4 with H2, which changes spin, 20,000 times too fast. Its 20 activation energies are off by 7 kJ/mol (42%), which missed. In that order CCSD(T), which lacks that Ti case, is off by 6%, 16%, elevenfold, eightfold and 21%. Four more cases have no calculated rate. Nearly all the rates are of silanes and germanes, and none is of Mo, W, Ru, Rh or Ir, nor of an exchange between centres, a silylation, an addition to an oxo or a transfer of O.", "In 47 random cases with a rate, most of them small, a separate search from other random starts gave one over ten times higher in 1 (2%), by 300,000 times, and over ten times lower in 2.", "DFT refines only the potential's lowest saddle for a stage, unless that fails. "], "molecules": {"PtClF5": {"spin": "triplet", "other_spins_over_it_kJ_mol": {"singlet, as one determinant that mixes spins (⟨S²⟩ is 1.00 in ωB97M-V), so the pure spin's gap can be twice this": {"ωB97M-V": 7.4, "PW6B95-D3(BJ)": 10.3, "PBE0-D3(BJ)": 11.7, "r²SCAN-D4": 12.8}}, "reacting_bonds": ["Pt–F 1.86 Å, order 0.85"], "charges_e": ["Pt +0.91"], "dipole_D": 4.29, "symmetry_number": 4}, "HCl": {"spin": "singlet", "reacting_bonds": ["H–Cl 1.28 Å, order 0.99"], "dipole_D": 1.26, "symmetry_number": 1}, "PtCl2F4": {"spin": "triplet", "other_spins_over_it_kJ_mol": {"singlet, as one determinant that mixes spins (⟨S²⟩ is 1.00 in ωB97M-V), so the pure spin's gap can be twice this": {"ωB97M-V": 14.8, "PW6B95-D3(BJ)": 16.3, "PBE0-D3(BJ)": 14.6, "r²SCAN-D4": -12.9}}, "reacting_bonds": ["Pt–Cl 2.30 Å, order 0.65"], "charges_e": ["Pt +0.81"], "dipole_D": 4.2, "symmetry_number": 2}, "HF": {"spin": "singlet", "reacting_bonds": ["H–F 0.93 Å, order 0.97"], "dipole_D": 1.9, "symmetry_number": 1}}, "reaction_enthalpy_at_298_K_kJ_mol": {"ωB97M-V": -83.5, "PW6B95-D3(BJ)": -78.5, "PBE0-D3(BJ)": -72.0, "r²SCAN-D4": -28.7, "CCSD(T)": -83.4, "range": "54.8 kJ/mol, 79% of their mean size", "signs": "agree"}, "of_which_zero_point_kJ_mol": 2.4, "reaction_entropy_at_298_K_J_mol_K": 10.3, "ωB97M-V_reaction_free_energy_at_1_bar_kJ_mol": {"100 °C": -87.2, "200 °C": -88.0, "300 °C": -88.9, "400 °C": -89.7}, "paths": [{"whole_spin": "triplet", "tries": 192, "path": "The lowest that one search found. A lower one may exist.", "another_search": "Those tries were in two searches, of which the other gave a path that DFT didn't confirm whole.", "stages": [{"saddle_between": "the reactants' complex and an intermediate that of the reacting bonds has only the old Pt–F and the new H–F, by descents in DFT", "imaginary_mode_cm-1": "234i", "enthalpy_over_the_free_reactants_at_298_K_kJ_mol": {"ωB97M-V": -43.4, "PW6B95-D3(BJ)": -27.5, "PBE0-D3(BJ)": -19.0, "r²SCAN-D4": 13.9, "CCSD(T)": -38.8, "range": "57.3 kJ/mol, 201% of their mean size", "signs": "differ"}, "of_which_zero_point_kJ_mol": 7.3, "entropy_at_298_K_J_mol_K": -102.4, "parting": ["Pt–F 2.14 Å, order 0.29", "H–Cl 3.73 Å, order 0.00"], "forming": ["Pt–Cl 3.94 Å, order 0.04", "H–F 0.95 Å, order 0.89"], "other_bonds_between_the_two": ["Cl–Cl 2.79 Å, order 0.20"], "charge_on_the_first_reactants_atoms_e": -0.18, "spin_on_them": 1.13, "structure_Å": "Pt 0.00 0.00 0.00; Cl -0.90 -0.20 -2.01; F 0.01 1.87 -0.09; F -1.71 0.04 0.73; F 2.03 -0.06 -0.69; F 0.14 -1.87 0.19; F 0.82 0.12 1.70; Cl 1.19 -1.25 -3.55; H 2.50 -0.64 -0.11"}, {"saddle_between": "an intermediate that of the reacting bonds has only the old Pt–F and the new H–F and the products' complex, by descents in DFT", "imaginary_mode_cm-1": "107i", "enthalpy_over_the_free_reactants_at_298_K_kJ_mol": {"ωB97M-V": -56.1, "PW6B95-D3(BJ)": -29.2, "PBE0-D3(BJ)": -17.2, "r²SCAN-D4": 27.0, "CCSD(T)": -56.3, "range": "83.3 kJ/mol, 224% of their mean size", "signs": "differ"}, "of_which_zero_point_kJ_mol": 7.5, "entropy_at_298_K_J_mol_K": -99.3, "parting": ["Pt–F 2.67 Å, order 0.13", "H–Cl 3.77 Å, order 0.00"], "forming": ["Pt–Cl 3.11 Å, order 0.14", "H–F 0.94 Å, order 0.91"], "charge_on_the_first_reactants_atoms_e": -0.24, "spin_on_them": 1.04, "structure_Å": "Pt 0.00 0.00 0.00; Cl -1.34 0.61 -1.64; F 0.03 1.73 0.69; F -1.50 -0.38 1.08; F 1.47 0.39 -1.09; F 0.00 -1.76 -0.58; F 0.50 -0.75 2.51; Cl 2.92 -0.61 0.88; H -0.44 -0.78 2.57"}], "lowest_complexes_found": [{"what": "an intermediate that of the reacting bonds has only the old Pt–F and the new H–F", "enthalpy_over_the_free_reactants_at_298_K_kJ_mol": {"ωB97M-V": -98.3, "PW6B95-D3(BJ)": -69.6, "PBE0-D3(BJ)": -64.9, "r²SCAN-D4": -25.7, "range": "72.6 kJ/mol, 112% of their mean size", "signs": "agree"}, "entropy_at_298_K_J_mol_K": -103.9, "parting": ["Pt–F 2.19 Å, order 0.24", "H–Cl 1.96 Å, order 0.20"], "forming": ["Pt–Cl 3.74 Å, order 0.00", "H–F 0.97 Å, order 0.81"], "charge_on_the_first_reactants_atoms_e": -0.25, "spin_on_them": 1.09}, {"what": "the reactants' complex", "enthalpy_over_the_free_reactants_at_298_K_kJ_mol": {"ωB97M-V": -83.4, "PW6B95-D3(BJ)": -66.1, "PBE0-D3(BJ)": -71.0, "r²SCAN-D4": -40.5, "range": "42.9 kJ/mol, 66% of their mean size", "signs": "agree"}, "entropy_at_298_K_J_mol_K": -126.3, "parting": ["Pt–F 2.00 Å, order 0.50", "H–Cl 1.57 Å, order 0.49"], "forming": ["Pt–Cl 3.62 Å, order 0.03", "H–F 1.12 Å, order 0.48"], "other_bonds_between_the_two": ["Cl–Cl 2.55 Å, order 0.49"], "charge_on_the_first_reactants_atoms_e": -0.12, "spin_on_them": 1.44}]}], "rates": {"caution": "Some of these results are doubtful; see the notes after them.", "°C": [100, 200, 300, 400], "log10_rate_constant_cm3_per_molecule_and_s": {"ωB97M-V": [-9.4, -9.4, -9.3, -9.3], "PW6B95-D3(BJ)": [-9.4, -9.5, -9.7, -9.9], "PBE0-D3(BJ)": [-9.8, -10.1, -10.3, -10.5], "r²SCAN-D4": [-15.5, -14.6, -14.1, -13.7], "CCSD(T)": [-9.4, -9.4, -9.4, -9.4], "range": [6.1, 5.2, 4.8, 4.4]}, "ωB97M-V_log10_chance_per_collision": [0.0, 0.0, 0.0, 0.0], "ωB97M-V_limited_at_300_°C_by": "the reactants' meeting, so this is only a ceiling, and the need to line up can make the real rate far lower", "ωB97M-V_tunnelling_factor_at_the_highest_saddle": [1.0, 1.0, 1.0, 1.0], "notes_on_the_results": {"caution": ["The other search's path has no rate, and may lie lower."]}}, "doubts": ["An open 5d shell has strong spin–orbit coupling, which is left out, and can move these energies by tens of kJ/mol.", "Some of these results are doubtful; see the notes after them."], "notes_on_the_results": {"doubts": ["PtCl2F4 is lower as a singlet in r²SCAN-D4 (13 kJ/mol), but every method's values are for the triplet.", "In ωB97X-D3(BJ) PtCl2F4 has a triplet form at least 44 kJ/mol lower, in which a new Cl–Cl bond has formed and a ligand has left the Pt, so it may not last.", "Its highest saddle lies below the free reactants in electronic energy, where transition-state theory overstates the rate.", "The other search's path has no rate, and may lie lower."]}, "run_times": ["search over shapes, conformers and spins, with the learned potential OrbMol-v2, 4 runs (2 to 7 atoms): 10 to 32 s each on 4 vCPUs (AMD EPYC).", "ωB97X-D3(BJ) relaxations and vibrations, and single points in four functionals, in PySCF, 2 runs (7 atoms): 5,264 to 8,708 s each on 16 vCPUs (AMD EPYC, Intel Xeon).", "ωB97X-D3(BJ) relaxations and vibrations, and single points in four functionals, in PySCF, 2 runs (2 atoms): 8 to 10 s each on 4 vCPUs (AMD EPYC).", "search for a reaction's path, with the learned potential OrbMol-v2, 2 runs (9 atoms): 131 to 422 s each on 16 vCPUs (AMD EPYC, Intel Xeon).", "ωB97X-D3(BJ) saddle search and vibrations, and single points in four functionals, in PySCF, 3 runs (9 atoms): 5,261 to 7,934 s each on 8 vCPUs (AMD EPYC, Intel Xeon).", "ωB97X-D3(BJ) relaxation of a complex, its vibrations, and single points in four functionals, in PySCF, 4 runs (9 atoms): 1,671 to 3,721 s each on 8 vCPUs (AMD EPYC, Intel Xeon).", "CCSD(T) in a triple-zeta basis, and MP2 in that and a quadruple-zeta one, in PySCF, 2 runs (9 atoms): 11,160 to 14,573 s each on 32 vCPUs (AMD EPYC).", "ωB97X-D3(BJ) single points along a path, and a saddle search from its top, in PySCF (9 atoms): 9,351 s on 8 vCPUs (AMD EPYC).", "CCSD(T) in PySCF, with no result as it passed its time limit: 24,004 s on 32 vCPUs (Intel Xeon).", "CCSD(T) in a triple-zeta basis, and MP2 in that and a quadruple-zeta one, in PySCF (9 atoms): 8,856 s on 60 vCPUs (Intel Xeon).", "CCSD(T) in a triple-zeta basis, and MP2 in that and a quadruple-zeta one, in PySCF, 2 runs (7 atoms): 6,552 to 8,059 s each on 16 vCPUs (AMD EPYC).", "CCSD(T) in a triple-zeta basis, and MP2 in that and a quadruple-zeta one, in PySCF, 2 runs (2 atoms): 4 s each on 4 vCPUs (AMD EPYC)."]}